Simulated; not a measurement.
{"formula": "AlTa2Te4", "space_group": "P2_1/c", "property": "orbital make-up of the electronic states", "method": {"name": "r²SCAN+rVV10, with Löwdin's projections of the states", "program": "our DFT code", "known_error": "In our tests on 61 crystals, our DFT code and VASP agreed within 0.05 eV on a centre and 1 point on a share nine times in ten, but another choice of orbitals often changes a share by 10 to 60% of itself, and typically moves a centre by 0.1 eV, or by 0.3 for an early metal's d and 0.7 for a metal's p."}, "notes": ["Our DFT code projects the states on free atoms' orbitals, made orthogonal by Löwdin's method, and our own script averages over energy, so counts and shares are approximate.", "A shell's centre is the mean energy of the middle 80% of its filled states, over all its element's atoms, and its marks are the means around their 10% and 90% points. Its count includes its share of the bonds, so a formally empty shell has one too.", "Energies are from the Fermi level, and states are counted down to −17 eV. A shell may have gaps between its marks, so its centre is a mean and needn't be a level. Weight in a distant band can pull a mark far out, and the centre too.", "Densities of states are of both spins, and are converged to about 5%, except beside narrow peaks and in dips. Those at the Fermi level are averaged over about 0.1 eV, so beside a steep edge they take in its tail.", "The rest of the states lies in shells that aren't named, such as most elements' outer s, or in no orbital, as between the atoms. Most metals' empty p shells aren't projected on, so their neighbours' counts and shares take in part of that weight.", "These states are calculated without spin–orbit coupling, which would split Ta 5d and Te 5p."], "values": {"filled_shells": {"Al 3p": {"electrons_per_atom": 2.2, "centre_eV": null, "lower_mark_eV": null, "upper_mark_eV": -1.0}, "Ta 5d": {"electrons_per_atom": 4.1, "centre_eV": -2.29, "lower_mark_eV": -6.8, "upper_mark_eV": -0.5}, "Te 5s": {"electrons_per_atom": 1.8, "centre_eV": -11.25, "lower_mark_eV": -12.5, "upper_mark_eV": -6.2}, "Te 5p": {"electrons_per_atom": 4.2, "centre_eV": -3.01, "lower_mark_eV": -5.4, "upper_mark_eV": -1.2}}, "states_at_the_fermi_level_per_eV_per_atom": 0.41, "mean_states_per_eV_per_atom_in_ranges_from_the_fermi_level": {"−1.5 to 0 eV": 0.68, "−0.3 to 0 eV": 0.35, "0 to 0.3 eV": 0.33, "0 to 1.5 eV": 0.13}, "shares_at_the_fermi_level_percent": {"Ta 5d": 67, "Te 5p": 23, "Al 3p": 3, "Te 5s": 1, "the rest": 6}, "states_at_the_fermi_level_per_eV_per_atom_of_its_element": {"Al 3p": 0.095, "Ta 5d": 0.97, "Te 5s": 0.01, "Te 5p": 0.16}}, "structure": {"cell": {"a": 6.464, "b": 8.104, "c": 14.854, "beta": 107.92}, "sites": [["Al", "4e", 0.25, 0.1243, 0.2506], ["Ta", "4e", 0.148, 0.0359, 0.7495], ["Ta", "4e", 0.3526, 0.7154, 0.7504], ["Te", "4e", 0.0631, 0.2374, 0.3801], ["Te", "4e", 0.1199, 0.7348, 0.38], ["Te", "4e", 0.38, 0.5134, 0.1194], ["Te", "4e", 0.4361, 0.0124, 0.1204]], "relaxed_in": "r²SCAN+rVV10", "starting_structure": "a guess, made by putting other elements into another crystal's structure, and relaxing or resizing it with learned potentials"}, "ground_state": {"method": "r²SCAN+rVV10", "program": "our DFT code", "energy_above_hull_meV_per_atom": 0, "magnetic_order": "none"}, "notes_on_the_results": {"notes": ["Part of Al 3p lies far down, among the s bands, which pull its lower mark down to −11.8 eV, and can pull its centre too, which comes out at −4.65 eV, so neither is given as a value.", "Within 1.5 eV of the Fermi level the density of states, per eV and atom and averaged over about 0.1 eV, is highest (1.17) at −1.10 eV. It stays above half of that from −2.88 to −0.68 eV, which reaches beyond those 1.5 eV. Unaveraged, it is under 0.002, as in a gap or a very light band, from about +0.72 to +1.17 eV.", "The remaining notes are on the crystal's structure and ground state.", "The ground state's Fermi level lies about 0.7 eV below a gap of about 0.5 eV, with 4 holes between them for every 28 atoms."]}, "run_times": {"this_property": ["Our DFT code, r²SCAN+rVV10 single point with density of states (28 atoms, 90 k-points, 400-point k-mesh for the density of states): 4.5 min on 16 vCPUs (AMD EPYC)."]}}